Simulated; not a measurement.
{"formula": "YPdF7", "space_group": "P2_1/c", "property": "orbital make-up of the electronic states", "method": {"name": "r²SCAN, with Löwdin's projections of the states", "program": "our DFT code", "known_error": "In our tests on 61 crystals, our DFT code and VASP agreed within 0.05 eV on a centre and 1 point on a share nine times in ten, but another choice of orbitals often changes a share by 10 to 60% of itself, and typically moves a centre by 0.1 eV, or by 0.3 for an early metal's d and 0.7 for a metal's p."}, "notes": ["Our DFT code projects the states on free atoms' orbitals, made orthogonal by Löwdin's method, and our own script averages over energy, so counts and shares are approximate.", "A shell's centre is the mean energy of the middle 80% of its filled states, over all its element's atoms, and its marks are the means around their 10% and 90% points. Its count includes its share of the bonds, so a formally empty shell has one too.", "What a shell has below the lowest energy that is counted, as in the 2s bands of N, O and F, is left out, so its count can be short.", "Energies are from the valence-band top, and states are counted down to −12 eV. A shell may have gaps between its marks, so its centre is a mean and needn't be a level. Weight in a distant band can pull a mark far out, and the centre too.", "The shares of the highest filled and the lowest empty state are means over any states that are degenerate with them. Those within 0.3 eV can differ, since a flatter band nearby can outweigh that state.", "The rest of the states lies in shells that aren't named, such as most elements' outer s, or in no orbital, as between the atoms. Most metals' empty p shells aren't projected on, so their neighbours' counts and shares take in part of that weight.", "The d shell of Y is wide enough to take in part of the neighbours' states, so its weight in the filled states can be too high.", "The remaining notes are on the crystal's structure and ground state.", "In our tests on compounds of Rh, Ir, Pd, Pt or Au with oxygen or a halogen, the gap in r²SCAN was typically 30 to 50% narrower than HSE06's, which may itself be too wide."], "structure": {"cell": {"a": 8.732, "b": 5.404, "c": 11.793, "beta": 117.67}, "sites": [["Y", "4e", 0.1871, 0.2371, 0.264], ["Pd", "4e", 0.272, 0.7412, 0.0427], ["F", "4e", 0.0259, 0.7471, 0.9517], ["F", "4e", 0.0345, 0.5983, 0.7307], ["F", "4e", 0.2563, 0.5581, 0.1759], ["F", "4e", 0.277, 0.0378, 0.1323], ["F", "4e", 0.2746, 0.0626, 0.4601], ["F", "4e", 0.2945, 0.5703, 0.4144], ["F", "4e", 0.4813, 0.2231, 0.3615]], "relaxed_in": "r²SCAN", "starting_structure": "a guess, made by putting other elements into another crystal's structure, and relaxing or resizing it with learned potentials"}, "values": {"filled_shells": {"Y 4d": {"electrons_per_atom": 0.9, "centre_eV": -3.16, "lower_mark_eV": -5.4, "upper_mark_eV": -1.5}, "Pd 4d": {"electrons_per_atom": 7.5, "centre_eV": -3.41, "lower_mark_eV": -6.0, "upper_mark_eV": -0.2}, "F 2p": {"electrons_per_atom": 5.5, "centre_eV": -2.53, "lower_mark_eV": -5.0, "upper_mark_eV": -0.9}}, "shares_within_0.3_eV_of_the_valence_band_top_percent": {"F 2p": 59, "Pd 4d": 39, "the rest": 2}, "shares_within_0.3_eV_of_the_conduction_band_bottom_percent": {"Pd 4d": 50, "F 2p": 41, "Y 4d": 2, "the rest": 6}, "shares_of_the_highest_filled_state_percent": {"F 2p": 62, "Pd 4d": 36, "the rest": 1}, "shares_of_the_lowest_empty_state_percent": {"Pd 4d": 53, "F 2p": 39, "Y 4d": 1, "the rest": 8}}, "ground_state": {"method": "r²SCAN", "program": "our DFT code", "energy_above_hull_meV_per_atom": 0, "magnetic_order": "none"}, "run_times": {"this_property": ["Our DFT code, r²SCAN single point with density of states (36 atoms, 45 k-points, 420-point k-mesh for the density of states): 84 s on 16 vCPUs (AMD EPYC)."]}}